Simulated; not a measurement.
{"formula": "V3InC", "space_group": "Cmcm", "property": "magnetic ground state among collinear orders", "method": {"name": "r²SCAN", "program": "dft", "known_error": "On metals of V to Ni other than oxides and halides in our tests, it told rightly whether a magnet has a net moment or is an antiferromagnet in 82 of 96, made strong magnets' net moments 14% too large on average, and gave moments to 13 of 22 that have no magnetic order. Its competing phases and elements may have used any of our builds. Put on one zero, their energies agreed within 0.13 meV per atom in nine of ten, but about one magnetic run in fifty ended in another state."}, "notes": ["The moments are spins alone, and a site's is that within a sphere whose radius is about 0.4 of its atom's shortest bond.", "A label such as V1 counts that element's sites, in the structure's order.", "Plain r²SCAN's moments in the antiferromagnetic metals that we tested were about right where the measured ones are large, but 1 to 2 μB too high where those are about 2 μB or less. Plain r²SCAN also gives moments, small or large, to many metals that have no magnetic order."], "caution": "Some of these results are doubtful; see the notes after them.", "values": {"magnetic_order": "antiferromagnetic", "kind_of_order_is_decided_in_this_method": true, "net_moment_μB_per_formula_unit": 0.0, "site_moments_μB": {"V1": [0.68, -0.68], "V2": [0.47, -0.47]}, "list_of_orders": [{"order": "the ground state's order (spins opposed in all of the V2–V2 pairs at 2.56 Å and none at 3.47 Å)", "energy_meV_per_magnetic_atom": -15.4}, {"order": "spins opposed in all of the V2–V2 pairs at 2.56 Å and all at 3.47 Å (0.3 to 0.6 μB on V)", "energy_meV_per_magnetic_atom": -9.5}, {"order": "no moments", "energy_meV_per_magnetic_atom": 0}]}, "structure": {"cell": {"a": 3.009, "b": 11.046, "c": 8.23}, "sites": [["V", "4c", 0, 0.0198, 0.25], ["V", "8f", 0, 0.3868, 0.0375], ["In", "4c", 0, 0.741, 0.25], ["C", "4a", 0, 0, 0]], "relaxed_in": "r²SCAN", "starting_structure": "a guess, made by putting other elements into a known structure and scaling its cell"}, "ground_state": {"method": "r²SCAN", "program": "dft", "energy_above_hull_meV_per_atom": 94}, "notes_on_the_results": {"notes": ["By their coarse meshes of k-points, the list's energies can be several meV off.", "Spins are opposed in all of the V2–V2 pairs at 2.58 Å and in none of the V1–V2 pairs at 2.74 Å.", "This is the lowest state found from 24 collinear starts. The list's distances and energies, per V, are from rougher runs with fewer k-points, on the structure relaxed from parallel spins. With the two compared states relaxed and with the full k-points, this state lies 19.6 meV per V below the state without moments."]}}